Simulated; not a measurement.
{"formula": "Li3Ag4Zn2", "space_group": "P-3m1", "property": "Bader charges", "method": {"name": "r²SCAN, with Bader's analysis of the density", "program": "our DFT code", "known_error": "In our tests on over 100 crystals, our DFT code's and VASP's mean charges of an element differed by 0.01 e in the median, and by about 0.3 e at most, in perchlorates, where our DFT code's match a calculation with all the electrons."}, "notes": ["Sites are numbered by element in the order of the structure's list, and are given only where an element's atoms differ by 0.05 e or more.", "A Bader charge is not an oxidation state: in a salt it's usually smaller, and in an alloy it also counts how the atoms share the space.", "Our own script averages the atoms' charges, and gives any maximum of the density on a bond between two like atoms of a non-metal or metalloid to those atoms.", "Electrons between the atoms, as in an electride, count as an atom's unless the density has a maximum there."], "values": {"mean_charges_e": {"Li": 0.85, "Ag": -0.64, "Zn": -0.01}, "charges_of_unlike_sites_e": {"Ag1": -0.76, "Ag2": -0.51}, "mean_basin_volumes_Å3": {"Li": 3.5, "Ag": 23.5, "Zn": 16.8}}, "structure": {"cell": {"a": 4.41, "c": 8.221}, "sites": [["Li", "1a", 0, 0, 0], ["Li", "2d", "1/3", "2/3", 0.4437], ["Ag", "2c", 0, 0, 0.3281], ["Ag", "2d", "1/3", "2/3", 0.1112], ["Zn", "2d", "1/3", "2/3", 0.7806]], "relaxed_in": "r²SCAN", "starting_structure": "a guess, made by putting other elements into another crystal's structure, and relaxing or resizing it with learned potentials"}, "ground_state": {"method": "r²SCAN", "program": "our DFT code", "energy_above_hull_meV_per_atom": 2, "magnetic_order": "none"}, "run_times": {"this_property": ["Our DFT code, r²SCAN single point with Bader charges (9 atoms, 726 k-points): 35 s on 4 vCPUs (Intel Xeon)."]}}